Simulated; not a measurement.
{"title": "Pd dissolved in ordered TiAlN₂", "series": ["Guests in ordered TiAlN₂, between the sites", "Guests in ordered TiAlN₂, on the Al site", "Guests in ordered TiAlN₂, on the N site", "Guests in ordered TiAlN₂, on the Ti site", "Pd in conducting nitrides, between the sites", "Pd in conducting nitrides, on a metal's site", "Pd in conducting nitrides, on a non-metal's site"], "method": "Plane-wave PAW DFT in our DFT code, in a neutral periodic cell of the ideal crystal, of fixed size, at 0 K, with no zero-point energy or spin–orbit coupling. The learned potential PET-OMat-S 1.0 proposed starting structures, and gives none of the values. r²SCAN relaxed them with quicker settings: a 2×2×2 k-mesh, a smearing of 0.2 eV, coarser grids, larger cores for a host's late metals, and plane waves that fade out around 390 eV. r²SCAN's energies are single points at those structures, on a 6×6×6 mesh (interpolated from a coarser one) with that cutoff at 510 eV and a search for lower electronic and magnetic states, and are extrapolated from a smearing of 0.1 eV to none. PBEsol, RPBE and optB86b-vdW gave single points on the coarse mesh, with spin only where r²SCAN has moments and with those structures stretched to each one's own lattice, and take r²SCAN's correction for the mesh.", "definitions": "A solution energy is that of putting one guest atom in the crystal, and is positive where that costs energy. The guest comes from face-centred cubic Pd. A removed host atom joins its own pure element (hexagonal close-packed Ti; face-centred cubic Al; N₂ gas), so energies for different sites aren't for one equilibrium. A relaxation volume is by how much the defect would swell the crystal at a fixed shape (which the bulk modulus also assumes), from the cell's pressure. The strain energy is roughly what that swelling would take off the solution energy, and hasn't been taken off.", "known_errors": "These solution energies haven't been checked against measurements. In tests, a final mesh 1.6 times as dense moved 9 solution energies by 0.03 eV on average (0.9% of their size, and 0.06 eV at most). Cells of twice the size moved 15 solution energies by 0.05 eV on average (1.4% of their size, and 0.19 eV at most). VASP in our DFT code's place moved 9 solution energies by 0.01 eV on average (0.3% of their size, and 0.03 eV at most).", "host": {"name": "ordered TiAlN₂", "structure": "rock salt with its two metals in the γ-LiFeO₂ order, as a model of the random alloy", "space_group": "I4_1/amd (141)", "r²SCAN lattice constants, Å": [4.155, 4.155, 8.316], "r²SCAN bulk modulus, GPa": 278, "supercell": "128 sites, at least 11.75 Å from their images", "formation energy, eV per atom": {"r²SCAN": -1.56, "PBEsol": -1.51, "RPBE": -1.14, "optB86b-vdW": -1.54}, "r²SCAN mean Bader charges, e": {"Ti": 1.85, "Al": 2.54, "N": -2.19}}, "sites": {"on the Ti site": {"solution energy, eV": {"against pure Ti": {"r²SCAN": 6.14, "PBEsol": 6.13, "RPBE": 5.75, "optB86b-vdW": 6.09}}, "agreement": "r²SCAN, PBEsol, RPBE and optB86b-vdW put it from 5.75 to 6.14 eV, a spread of 6% of r²SCAN's value.", "in r²SCAN": {"guest's nearest atoms' distances, Å": {"N": [2.12, 2.12, 2.12, 2.12, 2.39, 2.4]}, "guest's Bader charge, e": 0.58, "guest's Bader volume, Å³": 12.3, "guest's moment, μB": 0.25, "relaxation volume, Å³": 4.5, "those distances in the perfect crystal, Å": {"N": [2.08, 2.08, 2.08, 2.08, 2.18, 2.18]}, "guest's distance from the site, Å": 0.0, "largest move of a host atom, Å": 0.22, "strain energy of the fixed cell, eV": 0.02, "atoms around the guest (x y z from it, Å)": "N -2.12 0.00 0.08; N 2.12 0.00 0.08; N 0.00 2.12 -0.09; N 0.00 -2.12 -0.09; N 0.00 0.00 2.39; N 0.00 0.00 -2.40; Al -2.06 -2.06 0.00; Al -2.06 2.06 -0.01; Al 2.06 2.06 -0.01; Al 2.06 -2.06 -0.01; Al -2.05 0.00 2.09; Al 2.05 0.00 2.09; Al 0.00 2.05 -2.10; Al 0.00 -2.05 -2.10; Ti 0.00 2.04 2.11; Ti 0.00 -2.04 2.11; Ti -2.04 0.00 -2.12; Ti 2.04 0.00 -2.12"}}, "on the Al site": {"solution energy, eV": {"against pure Al": {"r²SCAN": 4.72, "PBEsol": 4.78, "RPBE": 4.38, "optB86b-vdW": 4.74}}, "agreement": "r²SCAN, PBEsol, RPBE and optB86b-vdW put it from 4.38 to 4.78 eV, a spread of 8% of r²SCAN's value.", "in r²SCAN": {"guest's nearest atoms' distances, Å": {"N": [2.01, 2.19, 2.32, 2.33, 2.34]}, "guest's Bader charge, e": 0.2, "guest's Bader volume, Å³": 13.2, "guest's moment, μB": 0.0, "relaxation volume, Å³": 8.1, "those distances in the perfect crystal, Å": {"N": [1.98, 1.98, 2.08, 2.08, 2.08, 2.08]}, "guest's distance from the site, Å": 0.4, "largest move of a host atom, Å": 0.31, "strain energy of the fixed cell, eV": 0.05, "atoms around the guest (x y z from it, Å)": "N 0.00 2.01 0.00; N 0.00 -0.48 2.13; N 0.00 -0.43 -2.28; N -2.29 -0.42 -0.21; N 2.29 -0.42 -0.21; Ti -2.05 1.67 -0.09; Ti 2.06 1.67 -0.09; Ti 0.00 1.67 -2.06; N 0.00 -2.66 0.01; Al 0.00 1.76 2.01; Ti -2.03 -0.40 1.90; Ti 2.03 -0.40 1.90; Al -2.06 -0.40 -2.16; Al 2.07 -0.40 -2.16; Al 0.00 -2.47 1.98; Ti -2.04 -2.43 -0.09; Ti 2.04 -2.43 -0.09; Ti 0.00 -2.42 -2.10; N -2.05 1.69 2.08; N 2.05 1.69 2.08; N -2.07 1.68 -2.26; N 2.07 1.68 -2.26"}}, "on the N site": {"solution energy, eV": {"against pure N": {"r²SCAN": 8.56, "PBEsol": 8.09, "RPBE": 7.24, "optB86b-vdW": 8.1}}, "agreement": "r²SCAN, PBEsol, RPBE and optB86b-vdW put it from 7.24 to 8.56 eV, a spread of 15% of r²SCAN's value.", "in r²SCAN": {"guest's nearest atoms' distances, Å": {"Al": [2.19, 2.23, 2.5], "Ti": [2.32, 2.32, 2.45], "N": [2.55, 2.77, 2.77, 2.8]}, "guest's Bader charge, e": -1.48, "guest's Bader volume, Å³": 18.0, "guest's moment, μB": 0.0, "relaxation volume, Å³": 16.2, "those distances in the perfect crystal, Å": {"Al": [1.98, 2.08, 2.08], "Ti": [2.08, 2.08, 2.18]}, "guest's distance from the site, Å": 0.34, "largest move of a host atom, Å": 0.43, "strain energy of the fixed cell, eV": 0.2, "atoms around the guest (x y z from it, Å)": "Al 0.00 -2.17 -0.23; Al 0.00 0.52 2.17; Ti 2.28 0.39 -0.15; Ti -2.28 0.39 -0.15; Ti 0.00 0.41 -2.42; Al 0.00 2.50 -0.17; N 0.00 -1.81 1.79; N -2.11 -1.78 -0.27; N 2.11 -1.77 -0.27; N 0.00 -1.78 -2.16; N -2.10 0.35 2.05; N 2.10 0.35 2.05; N 0.00 2.46 1.85; N -2.07 0.34 -2.34; N 2.07 0.34 -2.34; N 2.12 2.42 -0.26; N -2.12 2.42 -0.26; N 0.00 2.43 -2.17; Ti 2.05 -1.73 1.90; Ti -2.05 -1.73 1.90; Al 2.06 -1.73 -2.23; Al -2.06 -1.73 -2.23"}}, "added, as an interstitial": {"solution energy, eV": {"r²SCAN": 9.15, "PBEsol": 8.89, "RPBE": 8.4, "optB86b-vdW": 8.8}, "agreement": "r²SCAN, PBEsol, RPBE and optB86b-vdW put it from 8.40 to 9.15 eV, a spread of 8% of r²SCAN's value.", "in r²SCAN": {"form": "The guest lies off the sites, 1.47 Å from the nearest.", "guest's nearest atoms' distances, Å": {"N": [1.95, 1.95, 2.33, 2.33], "Al": [2.16, 2.16], "Ti": [2.39, 2.39]}, "guest's Bader charge, e": -0.54, "guest's Bader volume, Å³": 14.2, "guest's moment, μB": 0.0, "relaxation volume, Å³": 26.3, "atoms around the guest (x y z from it, Å)": "N 1.42 -0.46 -1.25; N -1.42 -0.46 1.25; Al -1.47 -0.74 -1.39; Al 1.47 -0.74 1.39; N -1.07 1.70 -1.18; N 1.07 1.70 1.18; Ti 1.15 1.72 -1.19; Ti -1.15 1.72 1.19; Ti 1.04 -2.44 -1.01; Ti -1.04 -2.44 1.01; N -1.10 -2.59 -1.20; N 1.10 -2.59 1.20; N -1.05 -0.47 -3.13; N 1.05 -0.47 3.13; N -3.23 -0.47 -0.96; Ti 1.08 -0.46 -3.19; N 3.23 -0.47 0.96; Ti -1.08 -0.46 3.19; Al -3.25 -0.47 1.06; Al 3.25 -0.47 -1.06", "strain energy of the fixed cell, eV": 0.52}}}, "run_times": ["r²SCAN relaxation of the perfect supercell, in our DFT code (128 atoms): 61 s on 16 vCPUs (AMD EPYC).", "r²SCAN single points at the full cutoff, on the fine mesh with a search for lower electronic states, and on the coarse mesh, in our DFT code (128 atoms): 960 s on 16 vCPUs (AMD EPYC).", "single points in PBEsol, RPBE, optB86b-vdW, in our DFT code (128 atoms): 77 s on 8 vCPUs (AMD EPYC).", "relaxations of a reference crystal or molecule in each functional, in our DFT code, 10 runs (1 to 8 atoms): 6 to 107 s each on 8 vCPUs (AMD EPYC, Intel Xeon).", "a search for single sites' forms with the learned potential PET-OMat-S 1.0, which only proposes structures, 3 runs (128 atoms): 47 to 81 s each on 4 vCPUs (AMD EPYC, Intel Xeon).", "r²SCAN relaxations of one site, in our DFT code, 3 runs (128 atoms): 60 to 91 s each on 8 vCPUs (AMD EPYC).", "r²SCAN single points at the full cutoff, on the fine mesh with a search for lower electronic states, and on the coarse mesh, in our DFT code, 6 runs (128 to 129 atoms): 44 to 76 s each on one H100.", "single points in PBEsol, RPBE, optB86b-vdW, in our DFT code, 4 runs (128 to 129 atoms): 12 to 31 s each on one H100.", "a search for forms and paths with the learned potential PET-OMat-S 1.0, which only proposes structures (129 atoms): 786 s on 8 vCPUs (Intel Xeon).", "a stretch of the search for the lowest path, which is many r²SCAN relaxations and elastic bands, in our DFT code (129 atoms): 96 s on one H100."]}